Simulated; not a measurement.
{"formula": "Ba8CaB6N12", "space_group": "Pm-3m", "property": "lattice thermal conductivity", "of": {"temperature_K": 300}, "method": {"name": "harmonic phonons by finite displacements in r²SCAN", "program": "Our DFT code for the forces and phonopy 4.13 for the interpolation, with our own scripts for the force constants and sums", "known_error": "In our tests of r²SCAN, 11 of 136 crystals with a measured structure had an imaginary mode, and in 7 crystals whose lowest mode was at 20i to 73i cm⁻¹, VASP's lay within 9 cm⁻¹ of it."}, "notes": ["The remaining notes are on the crystal's structure and ground state.", "The gap in r²SCAN is typically 20 to 30% too narrow, by our tests."], "structure": {"cell": {"a": 7.914}, "sites": [["Ba", "8g", 0.2613, 0.2613, 0.2613], ["Ca", "1a", 0, 0, 0], ["B", "3c", 0, 0.5, 0.5], ["B", "3d", 0.5, 0, 0], ["N", "6e", 0.3286, 0, 0], ["N", "6f", 0.1691, 0.5, 0.5]], "relaxed_in": "r²SCAN", "starting_structure": "a guess, made by putting other elements into another crystal's structure, and relaxing or resizing it with learned potentials"}, "values": {"conductivity_W_per_m_K": null}, "ground_state": {"method": "r²SCAN", "program": "our DFT code", "energy_above_hull_meV_per_atom": 3, "magnetic_order": "none"}, "notes_on_the_results": {"notes": ["No conductivity was calculated, since the Boltzmann equation needs every phonon to be real.", "There are imaginary modes at 1 of the 4 wavevectors that were calculated. The lowest calculated mode is 15i cm⁻¹ at Γ. It has 90% of its kinetic energy on Ba. So the crystal would probably distort at 0 K, unless zero-point motion prevents it. Heat can make such a structure stable, which harmonic phonons can't show."]}, "run_times": {"this_property": ["Our DFT code, r²SCAN single point (27 atoms, 32 k-points): 14 s on 4 vCPUs (AMD EPYC).", "Our DFT code, r²SCAN single point, 27 runs: from 11 s (27 atoms, 32 k-points) to 48 s (54 atoms, 16 k-points) on 16 vCPUs, summing to 9.1 min.", "Our DFT code, r²SCAN DFPT permittivity and Born charges with their ground state (27 atoms, 32 k-points, further k-points of its own for the field's response): 17 s on 16 vCPUs (AMD EPYC).", "phonopy, phonon spectrum and thermal properties from given force constants (27 atoms): 3 s on 4 vCPUs (AMD EPYC).", "phonopy, phonon density of states from given force constants (27 atoms): 2 s on 4 vCPUs (AMD EPYC).", "Together these used 2.5 vCPU-hours."]}}